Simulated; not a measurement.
{"material": "amorphous Ge₂₁Se₆₃.₂Te₁₅.₈", "family": "chalcogenide glasses", "design": {"Ge": 21, "As": 0, "Sb": 0, "Si": 0, "Ga": 0, "chalcogens": {"Se": 80, "Te": 20}}, "nominal_atomic_percent": {"Ge": 21, "Se": 63.2, "Te": 15.8}, "method": "One small cell of this glass, which a learned potential quenched from the melt. r²SCAN-D3 in the DFT code relaxed the atoms without spin, in a cell whose volume the potential had set, and HSE06 was run on the result. A gap lies between a cell's highest filled and lowest empty levels at Γ. The gap without tail states leaves about four orbitals per hundred atoms out of each band. The formation energy is from the elements' crystals, with no correction. The quench is many orders of magnitude faster than any real melt's, and the glass has no hydrogen or pores, so a deposited film may be denser or lighter. This composition may crystallise or unmix when it is really melted. In tests r²SCAN-D3 lowered the potential's resting cells by 20 to 75 meV/atom, so the potential's structures are approximate.", "check_against_measurements": "None of these values has been checked against measurements.", "atoms_in_the_cell": {"Ge": 17, "Se": 51, "Te": 13}, "shows_crystalline_order": false, "formation_energy_ev_per_atom": -0.073, "r2scan_gap_ev": 0.916, "r2scan_gap_without_tail_states_ev": 1.469, "hse06_gap_ev": 1.354, "hse06_gap_without_tail_states_ev": 1.961, "relaxation": {"converged": true, "steps": 35, "energy_change_ev": -3.875, "largest_force_left_ev_per_angstrom": 0.068}, "structure_from_the_learned_potential": {"cubic_cell_side_angstrom": 13.907, "positions_angstrom": {"Ge": [[10.959, 11.265, 11.684], [3.493, 2.701, 2.656], [6.419, 4.111, 10.469], [11.18, 12.812, 5.283], [6.856, 3.436, 3.496], [8.068, 9.684, 11.001], [13.208, 2.994, 7.925], [11.358, 4.415, 12.615], [1.967, 1.077, 0.402], [9.345, 9.935, 5.32], [3.006, 10.096, 7.607], [7.027, 12.351, 4.515], [4.987, 1.146, 11.959], [0.611, 12.633, 6.218], [5.62, 7.683, 8.994], [3.182, 10.13, 0.314], [1.175, 7.568, 1.237]], "Se": [[5.931, 9.834, 9.975], [7.244, 9.99, 4.184], [8.82, 13.248, 6.122], [9.269, 5.428, 12.008], [7.75, 8.918, 13.244], [13.029, 5.364, 5.126], [12.971, 6.487, 1.078], [3.559, 2.847, 5.02], [8.738, 4.393, 9.945], [12.952, 4.825, 9.463], [5.852, 2.291, 5.303], [7.812, 5.53, 4.058], [12.196, 0.619, 4.008], [8.953, 11.156, 7.329], [4.811, 12.717, 5.463], [7.44, 7.14, 7.558], [2.655, 1.703, 12.112], [0.526, 3.441, 5.974], [9.389, 2.172, 0.708], [11.173, 3.661, 0.983], [0.868, 9.65, 0.181], [10.985, 10.917, 3.879], [5.33, 3.928, 1.763], [12.13, 2.761, 11.198], [1.65, 7.764, 3.555], [7.236, 13.501, 2.463], [11.087, 10.925, 0.13], [12.567, 12.879, 10.985], [0.352, 13.226, 0.36], [9.977, 3.971, 6.734], [6.398, 2.944, 12.547], [11.031, 2.055, 7.569], [0.456, 13.568, 4.016], [3.667, 0.437, 1.946], [3.712, 7.793, 7.529], [11.599, 9.327, 10.428], [2.757, 6.19, 0.128], [8.795, 11.94, 11.079], [13.059, 6.1, 12.63], [1.547, 10.48, 5.779], [0.477, 1.31, 9.163], [3.696, 11.044, 2.447], [4.999, 11.434, 7.427], [12.413, 12.416, 7.271], [1.707, 10.443, 9.601], [5.6, 13.079, 13.166], [5.483, 0.545, 9.707], [12.646, 0.38, 12.865], [9.556, 8.418, 9.641], [10.151, 7.764, 5.849], [5.272, 6.189, 10.83]], "Te": [[5.929, 6.341, 5.618], [8.839, 1.568, 3.182], [10.164, 8.546, 0.063], [3.632, 11.776, 12.253], [4.583, 7.957, 13.804], [12.083, 7.794, 4.158], [10.931, 4.028, 4.347], [2.177, 0.334, 7.555], [13.88, 6.873, 8.148], [1.18, 3.245, 1.623], [1.217, 8.041, 10.317], [4.995, 2.823, 8.728], [4.047, 8.723, 3.552]]}}, "structure_relaxed_by_dft": {"cubic_cell_side_angstrom": 13.907, "positions_angstrom": {"Ge": [[10.814, 11.518, 11.513], [3.288, 2.758, 2.67], [6.447, 4.279, 10.796], [11.501, 12.78, 5.292], [6.628, 3.763, 3.543], [8.01, 9.718, 10.795], [13.051, 3.524, 7.895], [10.939, 4.023, 12.887], [1.9, 1.145, 0.283], [9.761, 9.826, 5.275], [3.334, 10.112, 7.632], [7.32, 12.225, 4.405], [4.899, 1.216, 11.859], [0.883, 12.707, 6.347], [5.373, 7.23, 9.038], [3.081, 10.103, 0.591], [1.049, 7.321, 1.286]], "Se": [[5.756, 9.417, 10.002], [7.732, 9.921, 4.057], [9.15, 13.08, 6.048], [8.962, 5.357, 13.293], [7.713, 8.979, 13.022], [13.326, 5.378, 4.537], [12.71, 6.469, 1.17], [3.348, 2.894, 5.036], [8.397, 5.658, 11.029], [12.368, 5.324, 9.349], [5.622, 2.337, 5.159], [7.733, 5.818, 4.067], [12.598, 0.688, 4.233], [9.325, 10.972, 7.361], [5.409, 12.729, 5.747], [7.137, 6.225, 7.859], [2.55, 1.608, 11.924], [0.692, 4.356, 6.274], [9.675, 1.16, 1.113], [11.426, 2.72, 0.989], [0.76, 9.666, 1.015], [11.395, 10.878, 3.88], [5.001, 4.293, 1.938], [10.949, 2.695, 11.062], [2.045, 6.888, 3.476], [7.096, 13.445, 2.47], [10.805, 11.222, 13.889], [12.473, 13.07, 10.82], [0.199, 13.409, 0.355], [9.699, 3.93, 6.156], [6.221, 2.975, 12.745], [11.071, 2.356, 7.236], [0.605, 13.252, 4.019], [3.722, 0.614, 1.754], [3.579, 7.706, 7.483], [11.607, 9.609, 10.294], [2.44, 6.23, 13.609], [8.584, 12.027, 10.759], [12.884, 5.456, 12.9], [2.072, 10.709, 5.718], [0.138, 1.677, 9.112], [4.317, 10.219, 2.658], [5.509, 11.215, 7.596], [12.654, 12.206, 7.283], [1.8, 10.458, 9.516], [5.641, 13.164, 13.005], [5.679, 0.683, 9.677], [12.572, 0.599, 12.682], [9.653, 8.719, 9.298], [10.475, 7.619, 5.664], [4.504, 5.754, 10.663]], "Te": [[5.797, 6.8, 5.465], [8.65, 1.856, 3.398], [10.111, 8.776, 13.821], [3.693, 11.651, 12.435], [3.873, 8.263, 12.88], [12.905, 7.892, 4.726], [10.641, 3.861, 3.734], [2.069, 0.536, 7.93], [13.5, 7.391, 8.406], [1.072, 3.337, 1.516], [1.38, 8.18, 10.504], [6.23, 2.957, 8.586], [4.418, 7.653, 2.784]]}}, "run_times": ["a learned potential's quench at 0.5 K/ps in LAMMPS, 4 melts to a run, 4 runs (399 to 400 atoms): 3,945 to 5,637 s each on 4 vCPUs (AMD EPYC, Intel Xeon).", "a learned potential's quench of 6 small cells in LAMMPS (81 atoms): 280 s on 4 vCPUs (AMD EPYC).", "r²SCAN-D3 relaxation, 6 runs (80 to 82 atoms): 162 to 786 s each on 16 vCPUs (AMD EPYC, Intel Xeon).", "r²SCAN-D3 single point, 6 runs (80 to 82 atoms): 11 to 46 s each on 16 vCPUs (AMD EPYC, Intel Xeon).", "HSE06 single point, 6 runs (80 to 82 atoms): 34 to 54 s each on 16 vCPUs (AMD EPYC, Intel Xeon)."]}